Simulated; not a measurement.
{"formula": "FrGdZnS3", "space_group": "Cmcm", "property": "magnetic ordering temperature, exchange couplings and magnons", "method": {"name": "r²SCAN+rVV10 fit to collinear orders' energies, with a classical Monte Carlo", "program": "The DFT code and UppASD 6.0.2", "known_error": "Our tests had too few crystals with such spins to give its error."}, "notes": ["The couplings are from the energies of collinear orders, with the relaxed crystal held. 12 runs were made, in cells of up to 24 atoms. The k-meshes have 16 to 48 points.", "The Curie–Weiss temperature is much rougher than an ordering temperature, and can have the wrong sign where couplings compete.", "A coupling's neighbours are the number of such pairs that an atom of its first site has, on average.", "With the same couplings, quantum spins S would have mean-field and Curie–Weiss temperatures (S + 1)/S times as large as these classical ones.", "The model leaves out the spins' dipolar energy, which matters where they order at a few kelvin.", "The values leave out spin–orbit coupling.", "The remaining notes are on the crystal's structure and ground state.", "Nearly all the compounds of Fr from which the hull is built are copies of like elements' compounds, so a missing competing phase is likelier than usual.", "The gap in r²SCAN+rVV10 is typically 20 to 30% too narrow, by our tests.", "r²SCAN+rVV10 can choose the wrong magnetic order, or give one to a crystal that really has none."], "caution": "Some of these results are doubtful; see the notes after them.", "values": {"neel_temperature_K": 4.1, "mean_field_temperature_K": 10.0, "curie_weiss_temperature_K": -9.9, "model_keeps_the_order": true, "magnon_bandwidth_meV": 0.74, "fastest_magnon_speed_km_per_s": 0.4, "mean_spins_with_what_they_induce_μB": {"Gd": 7.0}, "chief_couplings": [{"pair": "Gd–Gd", "distance_Å": 4.03, "neighbours": 2, "spins": "opposed", "J_meV": -0.7}, {"pair": "Gd–Gd", "distance_Å": 5.32, "neighbours": 2, "spins": "opposed", "J_meV": -0.58}, {"pair": "Gd–Gd", "distance_Å": 6.67, "neighbours": 4, "spins": "parallel", "J_meV": 0.0}, {"pair": "Gd–Gd", "distance_Å": 8.04, "neighbours": 4, "spins": "half opposed", "J_meV": 0.0}]}, "structure": {"cell": {"a": 4.033, "b": 15.574, "c": 10.632}, "sites": [["Fr", "4c", 0, 0.2618, 0.25], ["Gd", "4a", 0, 0, 0], ["Zn", "4c", 0, 0.5411, 0.25], ["S", "4c", 0, 0.9519, 0.25], ["S", "8f", 0, 0.3857, 0.562]], "relaxed_in": "r²SCAN+rVV10", "starting_structure": "a guess, made by putting other elements into another crystal's structure, with its cell estimated from like compounds, by learned potentials and a fit to DFT's volumes"}, "ground_state": {"method": "r²SCAN+rVV10", "program": "dft", "energy_above_hull_meV_per_atom": 0, "magnetic_order": "antiferromagnetic"}, "notes_on_the_results": {"notes": ["They are fitted to E = −Σ J e·e over pairs of unit vectors, so a positive J favours parallel spins. There are 4 couplings, out to 8.0 Å, which take in those of longer bonds. The model lacks a coupling between spins two steps apart along a row of neighbours, at 8.1 Å, which no order in a merely doubled cell can show. The fit misses the energies by 0.00 meV per spin, where those energies span 2.6 meV per spin.", "All of one atom's couplings add up to: Gd +2.58 meV. In such a sum each counts as positive where it favours this order. In the model, parallel spins lie 2.6 meV per spin above this order, with the structure held.", "In the model this order is stable against every small turn, so no spiral, canting or other order lies lower. But the coupling that the model lacks, two steps along a row, can turn such an order into a spiral, and usually lowers the ordering temperature. So a spiral isn't ruled out for the crystal.", "In one direction its order has next to no stiffness, since its layers or chains are hardly coupled or since couplings cancel, and a lone layer or chain of such spins never quite orders. So the Monte Carlo's figure is only an estimate: the temperature at which the order spreads across the finite sample that was simulated, or across one of its layers. Whether and where the real crystal orders would depend on its anisotropy and on quantum fluctuations, which are left out.", "The magnons are from linear spin-wave theory without anisotropy. The long waves' speed in the slowest direction couldn't be settled."]}, "run_times": {"this_property": ["r²SCAN+rVV10 single point, 11 runs (spin-polarised): from 31 s (12 atoms, 48 k-points) to 1.8 min (24 atoms, 20 k-points) on 16 vCPUs (Intel Xeon), summing to 9.5 min.", "r²SCAN+rVV10 single point (12 atoms, 48 k-points, spin-polarised): 93 s on 4 vCPUs (Intel Xeon).", "UppASD, classical Heisenberg Monte Carlo temperature scan with the model's ground state and spin waves (4 spins and 24 couplings per cell, supercells of some thousands of spins): 42 s on 16 vCPUs (Intel Xeon).", "Together these used 2.8 vCPU-hours."]}}